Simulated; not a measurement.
{"formula": "Tl3(HSeO4)(SeO4)", "space_group": "Cm", "property": "Bader charges", "method": {"name": "r²SCAN, with Bader's analysis of the density", "program": "our DFT code", "known_error": "In our tests on over 100 crystals, our DFT code's and VASP's mean charges of an element differed by 0.01 e in the median, and by about 0.3 e at most, in perchlorates, where our DFT code's match a calculation with all the electrons."}, "notes": ["Sites are numbered by element in the order of the structure's list, and are given only where an element's atoms differ by 0.05 e or more.", "A Bader charge is not an oxidation state: in a salt it's usually smaller, and in an alloy it also counts how the atoms share the space.", "Our own script averages the atoms' charges, and gives any maximum of the density on a bond between two like atoms of a non-metal or metalloid to those atoms.", "The values leave out spin–orbit coupling.", "The remaining notes are on the crystal's structure and ground state.", "The gap in r²SCAN is typically 20 to 30% too narrow, by our tests.", "With spin–orbit coupling a gap in r²SCAN is usually too narrow, so it needn't be nearer the real one than the gap without."], "structure": {"cell": {"a": 10.385, "b": 5.997, "c": 8.216, "beta": 113.03}, "sites": [["Tl", "2a", 0, 0, 0], ["Tl", "2a", 0.1974, 0, 0.5825], ["Tl", "2a", 0.3905, 0, 0.201], ["H", "2a", 0.6663, 0, 0.5976], ["Se", "2a", 0.6211, 0, 0.8419], ["Se", "2a", 0.7773, 0, 0.3695], ["O", "2a", 0.4746, 0, 0.8694], ["O", "2a", 0.5723, 0, 0.6127], ["O", "2a", 0.8114, 0, 0.5856], ["O", "2a", 0.9224, 0, 0.3341], ["O", "4b", 0.1847, 0.2732, 0.2855], ["O", "4b", 0.2133, 0.2728, 0.9104]], "relaxed_in": "r²SCAN", "starting_structure": "a guess, made by putting other elements into another crystal's structure, and relaxing or resizing it with learned potentials"}, "values": {"mean_charges_e": {"Tl": 0.86, "H": 0.64, "Se": 2.91, "O": -1.13}, "charges_of_unlike_sites_e": {"O1": -1.1, "O2": -1.16, "O3": -1.15, "O4": -1.13, "O5": -1.14, "O6": -1.11}, "mean_basin_volumes_Å3": {"Tl": 28.4, "H": 1.3, "Se": 8.5, "O": 16.5}}, "ground_state": {"method": "r²SCAN", "program": "our DFT code", "energy_above_hull_meV_per_atom": 5, "magnetic_order": "none"}, "run_times": {"this_property": ["Our DFT code, r²SCAN single point with Bader charges (14 atoms, 192 k-points): 13 s on 16 vCPUs (Intel Xeon)."]}}